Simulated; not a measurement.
{"subject": "Segregation of P to the Σ5 (001) twist boundary of Ir (fcc)", "series": ["Guests at the Σ5 (001) twist boundary of Ir (fcc), in which the guest changes", "P at the grain boundaries of Ir (fcc), in which the boundary changes", "P at the Σ5 (001) twist boundary of fcc metals, in which the host changes"], "method": "Plane-wave PAW r²SCAN, at a cutoff of 570 eV, with no spin–orbit coupling, zero-point energy or entropy. The periodic cell has 140 sites and one guest for every 0.74 nm² of the boundary, 8.6 Å from its images. Its size is fixed, and its second boundary, whose atoms are held, is 13.7 Å away. The learned potential PET-MAD proposed forms at the boundary from 88 starts. r²SCAN relaxed 11 of those forms, mostly the likeliest to be lowest. The perfect crystal, in a cell of 108 sites, was searched likewise. The starts had the guest both on sites and in holes, and an atom that it replaces goes to the perfect crystal. The boundary has more symmetry than the whole cell, so some of the forms that were relaxed may be near copies. Only the lowest of any that match is listed. A guest beside a vacancy wasn't tried, and a large one may lie lower there. Relaxations ran to 0.015 eV/Å, looser than the program's default, on 5 k-points with a Gaussian smearing of 0.25 eV. Each energy is a single point on 28 k-points, at a smearing of 0.15 eV, with a search for lower electronic states, extrapolated to no smearing. In those the program solves a few k-points and interpolates to the rest, which isn't its default, and the search's trials take a coarser mesh. The other cells' meshes are about as dense. The other methods are such single points on r²SCAN's lowest structures, scaled to their own volume of Ir: PBEsol (330 eV, lengths × 0.9959) and RPBE (330 eV, lengths × 1.011). Neighbours are an element's atoms up to 1.25 times as far as its nearest. A segregation energy is a form's energy less that of the guest's lowest form in the perfect crystal, so a negative one means that the boundary binds it. Whether the guest would dissolve or precipitate isn't tested.", "known_errors": "In our tests on 14 cases in metals, twice the area moved the lowest segregation energy by 0.04 eV on average (6% of the mean size, and at most 0.20 eV), and the change in the work of separation by 0.05 eV on average (5% of the mean size, and at most 0.39 eV). Harder searches on other potentials found a form over 0.05 eV lower, in the bulk or at the boundary, in none of 40 random cases, and on the faces in 1 of 40.", "lab_check": "This sort missed its lab check, of segregation energies in metals. Differences between guests' enthalpies in one metal were off by 0.43 eV, or 139% of their measured size. The median of three of our higher-energy boundaries stood for a polycrystal. Ours is the lowest site's energy at 0 K, while a measurement is made hot, and averages over many sites.", "clean_boundary": {"method": "r²SCAN", "crystal": "fcc", "sigma": 5, "disorientation_deg": 36.87, "energy_J_m2": 1.34, "excess_volume_A": 0.26, "work_of_separation_J_m2": 4.97, "roomiest_hole_radius_A": 2.02, "roomiest_hole_radius_in_the_bulk_A": 1.92, "repeat_in_coincidence_cells": 1, "found_by": "A search of 1,067 trials on interatomic potentials, ranked by the learned PET-MAD, varied the grains' slide, the boundary's number of atoms and its repeat, at the crystal's composition. r²SCAN relaxed the lowest candidates, and this is the lowest of those that ended soundly, or the simplest that ties with it."}, "in_the_perfect_crystal": [{"form": "in place of Ir", "r²SCAN": {"site_without_the_guest": {"neighbours": "12 Ir at a mean 2.72 Å", "Voronoi_volume_A3": 14.2}, "guest_off_that_site_A": 0.43, "guest_to_neighbours_A": {"Ir": [2.42, 2.43, 2.44, 2.45, 2.72, 2.74, 2.75, 2.76]}, "guest_Voronoi_volume_A3": 14.0, "largest_move_of_the_host_A": 0.03, "guest_Bader_charge_e": 0.17}}, {"form": "interstitial", "r²SCAN": {"nearest_site_of_the_clean_cell_A": 1.92, "guest_to_neighbours_A": {"Ir": [2.18, 2.18, 2.18, 2.18, 2.18, 2.18]}, "guest_Voronoi_volume_A3": 10.3, "largest_move_of_the_host_A": 0.26, "guest_Bader_charge_e": 0.82, "above_the_lowest_eV": 1.87}}], "at_the_boundary": [{"form": "in place of Ir, 0.9 Å from the plane", "r²SCAN": {"site_without_the_guest": {"neighbours": "10 Ir at a mean 2.68 Å", "Voronoi_volume_A3": 15.0}, "guest_off_that_site_A": 0.63, "guest_to_neighbours_A": {"Ir": [2.25, 2.32, 2.35, 2.36, 2.49]}, "guest_Voronoi_volume_A3": 14.3, "largest_move_of_the_host_A": 0.37, "guest_Bader_charge_e": 0.25, "segregation_energy_eV": -1.62}}, {"form": "in place of Ir, 0.3 Å from the plane (the roomiest site)", "r²SCAN": {"site_without_the_guest": {"neighbours": "12 Ir at a mean 2.80 Å", "Voronoi_volume_A3": 15.9}, "guest_off_that_site_A": 0.62, "guest_to_neighbours_A": {"Ir": [2.35, 2.38, 2.52, 2.55, 2.59, 2.62]}, "guest_Voronoi_volume_A3": 15.7, "largest_move_of_the_host_A": 0.11, "guest_Bader_charge_e": 0.13, "segregation_energy_eV": -0.79}}, {"form": "in place of Ir, 3.0 Å from the plane (the tightest site)", "r²SCAN": {"site_without_the_guest": {"neighbours": "12 Ir at a mean 2.70 Å", "Voronoi_volume_A3": 13.9}, "guest_off_that_site_A": 0.45, "guest_to_neighbours_A": {"Ir": [2.4, 2.4, 2.4, 2.41, 2.79, 2.79, 2.81, 2.81, 2.95, 2.96, 2.96, 2.98]}, "guest_Voronoi_volume_A3": 13.7, "largest_move_of_the_host_A": 0.06, "guest_Bader_charge_e": 0.17, "segregation_energy_eV": -0.26}}], "lowest_form": {"segregation_energy_eV": {"r²SCAN": -1.62, "PBEsol": -1.5, "RPBE": -1.45}, "agreement": "The methods agree on the sign. In r²SCAN, PBEsol and RPBE the boundary binds the guest. They span 0.17 eV, or 10% of the largest."}, "cohesion": {"method": "The cell is parted at the weakest cut that was found for the clean boundary (others may be as weak) by 13 Å of vacuum, with a dipole correction, and relaxed. The change in the work of separation is the guest's energy on the faces less that in its lowest form at the boundary (Rice and Wang's measure), so a positive one strengthens it and a negative one embrittles it. This is ideal brittle parting, with no plasticity, and it matters only as far as the guest gathers there. r²SCAN relaxed 3 of the potential's forms on the faces.", "lab_check": "This sort passed its lab check, of the sign of a guest's effect on cohesion in metals. Most of those measurements are loose, and the size of the change is unchecked.", "with_the_guest_in_its_lowest_form_on_or_just_under_either_face": {"form": "added, 1.4 Å beyond the outermost plane of a face", "r²SCAN": {"guest_to_neighbours_A": {"Ir": [2.36, 2.36, 2.37, 2.37]}, "largest_move_of_the_host_A": 0.07, "guest_Bader_charge_e": 0.07, "change_in_work_function_eV": -0.07, "segregation_energy_eV": -4.41}, "change_in_work_of_separation_eV_per_guest": {"r²SCAN": -2.79, "PBEsol": -2.67, "RPBE": -2.58}, "at_this_coverage": {"r²SCAN": {"J_m2": -0.6, "percent_of_the_clean_work": -12.2}}, "agreement": "The methods agree on the sign. In r²SCAN, PBEsol and RPBE it lowers the work of separation of the boundary. They span 0.21 eV, or 8% of the largest."}, "with_the_guest_left_where_that_cut_finds_it": {"form": "1.4 Å beyond the outermost plane of a face, with one Ir site left empty on the other face", "r²SCAN": {"site_without_the_guest": {"neighbours": "8 Ir at a mean 2.68 Å"}, "guest_to_neighbours_A": {"Ir": [2.36, 2.36, 2.37, 2.37]}, "largest_move_of_the_host_A": 0.07, "guest_Bader_charge_e": 0.07, "change_in_work_function_eV": -0.07, "segregation_energy_eV": -3.73}, "change_in_work_of_separation_eV_per_guest": {"r²SCAN": -2.12, "PBEsol": -1.81, "RPBE": -1.96}, "at_this_coverage": {"r²SCAN": {"J_m2": -0.46, "percent_of_the_clean_work": -9.2}}, "agreement": "The methods agree on the sign. In r²SCAN, PBEsol and RPBE it lowers the work of this parting, which isn't the easiest. They span 0.31 eV, or 15% of the largest."}}, "structure": {"about": "The lowest form at the boundary, relaxed in r²SCAN, in Å, from the guest outwards. The boundary is normal to z.", "cell": [[6.079, 6.079, 0.0], [-6.079, 6.079, 0.0], [-1.223, -2.433, 27.438]], "atoms": "P 0.00 0.00 0.00; Ir 1.28 0.66 -1.73; Ir -1.86 1.37 0.25; Ir -1.32 -0.53 -1.87; Ir -0.64 -2.25 0.26; Ir -1.21 -0.43 2.13; Ir 0.03 1.97 2.06; Ir 1.22 -1.66 2.09; Ir 3.02 -1.01 0.21; Ir 1.81 2.64 0.03; Ir -3.07 -1.05 0.25; Ir 2.42 0.77 2.09; Ir -0.01 -2.97 -2.09; Ir 2.40 -1.77 -2.10; Ir -0.02 3.10 -2.06; Ir -2.49 1.95 -2.11; Ir 1.76 -3.47 -0.04; Ir -0.65 3.83 0.26; Ir 0.61 0.16 4.01; Ir 0.58 -1.11 -3.89; Ir -0.63 1.29 -3.88; Ir -3.69 0.78 2.09; Ir -2.47 -2.88 2.08; Ir 4.24 1.36 0.26; Ir -2.47 3.20 2.06; Ir -0.02 -4.08 2.08; Ir 3.61 1.93 -2.08; Ir -3.71 -1.75 -2.09; Ir -1.84 1.38 4.01; Ir -0.63 -2.28 4.01; Ir -1.86 -2.33 -3.91; Ir 3.01 0.10 -3.90; Ir 1.78 2.49 -3.91; Ir -3.07 0.09 -3.93; Ir 1.20 4.40 2.09; Ir 1.80 2.59 4.01; Ir 3.01 -1.06 4.02; Ir -3.08 -1.06 4.01; Ir 4.85 -0.50 -1.80; Ir 4.83 -0.45 2.13; Ir -4.88 0.72 -2.08; Ir -5.52 0.15 0.26; Ir -0.64 3.80 4.02; Ir 1.80 -3.50 4.01; Ir 1.79 -3.56 -3.97; Ir -1.84 3.75 -3.91; Ir 1.19 0.70 -5.83; Ir -1.24 -0.51 -5.84; Ir -1.24 -0.46 5.95; Ir -0.65 -4.78 -3.91; Ir -0.03 1.96 5.94; Ir 1.19 -1.67 5.94; Ir 0.56 4.96 -3.90; Ir -1.84 -4.69 4.02; Ir 2.41 0.76 5.94; Ir -0.05 -2.93 -5.84; Ir 2.40 -1.71 -5.84; Ir -2.44 1.92 -5.84; Ir -0.04 3.13 -5.84; Ir -5.49 0.15 4.03; Ir -3.67 0.78 5.93; Ir -2.46 -2.88 5.94; Ir 3.62 1.92 -5.84; Ir -2.46 3.19 5.94; Ir -0.04 -4.12 5.94; Ir 4.83 -0.51 -5.85; Ir -4.90 0.69 -5.85; Ir 2.39 4.36 -5.84; Ir 4.85 -0.48 5.94; Ir -4.88 -1.67 5.94; Ir 0.58 -1.12 -7.77; Ir 0.58 0.14 7.87; Ir -0.62 1.32 -7.77; Ir -1.85 1.35 7.87; Ir -0.62 -2.29 7.86; Ir -1.87 -2.32 -7.77; Ir 3.01 0.12 -7.77; Ir -3.07 0.11 -7.76; Ir 1.79 2.54 -7.77; Ir 1.79 2.58 7.86; Ir 3.01 -1.06 7.87; Ir -3.06 -1.06 7.87; Ir 1.81 -3.54 -7.76; Ir -0.62 3.78 7.87; Ir 1.79 -3.50 7.86; Ir -1.87 3.76 -7.77; Ir 0.57 4.96 -7.76; Ir -1.85 -4.73 7.86; Ir 5.46 1.33 -7.77; Ir -5.49 0.14 7.87; Ir -1.24 -0.50 -9.69; Ir 1.19 0.71 -9.69; Ir -1.23 -0.47 9.81; Ir -0.02 1.95 9.80; Ir 1.19 -1.68 9.80; Ir 2.39 0.74 9.81; Ir -0.04 -2.93 -9.69; Ir 2.40 -1.70 -9.69; Ir -2.45 1.94 -9.69; Ir -0.04 3.15 -9.69; Ir -2.46 -2.91 9.77; Ir -3.69 0.74 9.81; Ir 3.63 1.94 -9.69; Ir -2.46 3.17 9.77; Ir -0.03 -4.13 9.80; Ir 4.84 -0.49 -9.69; Ir -4.89 0.71 -9.69; Ir 2.40 4.38 -9.69; Ir 4.85 -0.47 9.81; Ir -4.89 -1.68 9.80; Ir 0.57 -1.09 -11.63; Ir -0.64 1.32 -11.63; Ir -1.86 1.36 11.64; Ir -0.65 -2.32 11.64; Ir 0.58 0.13 11.94; Ir -1.85 -2.30 -11.63; Ir 1.80 2.55 -11.59; Ir 3.03 0.12 -11.63; Ir -3.06 0.12 -11.63; Ir 1.81 2.57 11.64; Ir 3.02 -1.10 11.64; Ir -3.06 -1.10 11.64; Ir 1.80 -3.53 -11.59; Ir -0.65 3.76 11.64; Ir 1.81 -3.51 11.64; Ir -1.85 3.78 -11.63; Ir 0.57 4.99 -11.63; Ir -1.86 -4.72 11.64; Ir 5.44 1.32 -11.63; Ir 0.58 -5.95 11.94; Ir 1.20 0.75 -13.46; Ir -0.01 -2.93 -13.46; Ir 2.39 -1.71 -13.46; Ir -0.01 3.15 -13.46; Ir -2.47 1.96 -13.46; Ir 3.61 1.96 -13.46; Ir -2.46 -2.91 13.67; Ir -4.88 0.75 -13.46; Ir 2.39 4.37 -13.46; Ir 3.61 -2.91 13.67"}, "run_times": ["relaxations with the learned potential PET-MAD, which propose the guest's sites, 3 runs (108 to 140 atoms): 138 to 395 s each on 16 vCPUs (AMD EPYC).", "r²SCAN relaxation, 3 runs (108 to 109 atoms): 135 to 470 s each on 8 vCPUs (AMD EPYC).", "r²SCAN single point, with a search for lower electronic states, in the DFT code, 9 runs (108 to 140 atoms): 302 to 6,597 s each on 16 vCPUs (AMD EPYC, Intel Xeon).", "r²SCAN single point, with a search for lower electronic states, in the DFT code, 4 runs (108 to 140 atoms): 38 to 82 s each on one H200.", "PBEsol stresses of the perfect crystal, for its lattice, in the DFT code (1 atoms): 5 s on 16 vCPUs (AMD EPYC).", "PBEsol single point, with a search for lower electronic states, in the DFT code, 2 runs (108 atoms): 139 to 197 s each on 8 vCPUs (AMD EPYC).", "RPBE stresses of the perfect crystal, for its lattice, in the DFT code (1 atoms): 5 s on 16 vCPUs (AMD EPYC).", "RPBE single point, with a search for lower electronic states, in the DFT code, 2 runs (108 atoms): 145 to 190 s each on 8 vCPUs (AMD EPYC).", "r²SCAN relaxation, 2 runs (140 atoms): 12 to 15 s each on one H200.", "r²SCAN relaxation, 15 runs (140 to 141 atoms): 326 to 805 s each on 16 vCPUs (AMD EPYC, AMD EPYC 9755, Intel Xeon, Intel Xeon 6975P-C).", "PBEsol single point, with a search for lower electronic states, in the DFT code (140 atoms): 1,249 s on 16 vCPUs (Intel Xeon).", "PBEsol single point, with a search for lower electronic states, in the DFT code, 2 runs (140 atoms): 26 to 29 s each on one H200.", "RPBE single point, with a search for lower electronic states, in the DFT code (140 atoms): 1,365 s on 16 vCPUs (Intel Xeon).", "RPBE single point, with a search for lower electronic states, in the DFT code, 2 runs (140 atoms): 28 to 33 s each on one H200.", "r²SCAN relaxation (140 atoms): 17 s on one H100.", "r²SCAN single point, with a search for lower electronic states, in the DFT code, 2 runs (140 to 141 atoms): 92 to 109 s each on one H100.", "PBEsol single point, with a search for lower electronic states, in the DFT code, 2 runs (140 to 141 atoms): 33 to 39 s each on one H100.", "RPBE single point, with a search for lower electronic states, in the DFT code, 2 runs (140 to 141 atoms): 28 to 30 s each on one H100."]}